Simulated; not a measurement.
{"subject": "Segregation of S to the Σ13 (431)[-111] symmetric tilt boundary of Cu (fcc)", "series": ["Guests at the Σ13 (431)[-111] symmetric tilt boundary of Cu (fcc), in which the guest changes", "S at the grain boundaries of Cu (fcc), in which the boundary changes", "S at the Σ13 (431)[-111] symmetric tilt boundary of fcc metals, in which the host changes"], "method": "Plane-wave PAW r²SCAN, at a cutoff of 450 eV, with no spin–orbit coupling, zero-point energy or entropy. The periodic cell has 204 sites and one guest for every 0.98 nm² of the boundary, 9.8 Å from its images. Its size is fixed, and its second boundary, whose atoms are held, is 12.2 Å away. The learned potential PET-MAD proposed forms at the boundary from 72 starts. r²SCAN relaxed 8 of those forms, mostly the likeliest to be lowest. The perfect crystal, in a cell of 108 sites, was searched likewise. The starts had the guest both on sites and in holes, and an atom that it replaces goes to the perfect crystal. A guest beside a vacancy wasn't tried, and a large one may lie lower there. Relaxations ran to 0.015 eV/Å, looser than the program's default, on 4 k-points with a Gaussian smearing of 0.25 eV. Each energy is a single point on 25 k-points, at a smearing of 0.15 eV, with a search for lower electronic states, extrapolated to no smearing. In those the program solves a few k-points and interpolates to the rest, which isn't its default, and the search's trials take a coarser mesh. The other cells' meshes are about as dense. The other methods are such single points on r²SCAN's lowest structures, scaled to their own volume of Cu: PBEsol (360 eV, lengths × 0.9964) and RPBE (360 eV, lengths × 1.0269). Neighbours are an element's atoms up to 1.25 times as far as its nearest. A segregation energy is a form's energy less that of the guest's lowest form in the perfect crystal, so a negative one means that the boundary binds it. Whether the guest would dissolve or precipitate isn't tested.", "known_errors": "In our tests on 14 cases in metals, twice the area moved the lowest segregation energy by 0.04 eV on average (6% of the mean size, and at most 0.20 eV), and the change in the work of separation by 0.05 eV on average (5% of the mean size, and at most 0.39 eV). Harder searches on other potentials found a form over 0.05 eV lower, in the bulk or at the boundary, in none of 40 random cases, and on the faces in 1 of 40.", "lab_check": "This sort missed its lab check, of segregation energies in metals. Differences between guests' enthalpies in one metal were off by 0.43 eV, or 139% of their measured size. The median of three of our higher-energy boundaries stood for a polycrystal. Ours is the lowest site's energy at 0 K, while a measurement is made hot, and averages over many sites.", "clean_boundary": {"method": "r²SCAN", "crystal": "fcc", "sigma": 13, "disorientation_deg": 27.8, "energy_J_m2": 0.94, "excess_volume_A": 0.28, "work_of_separation_J_m2": 2.81, "roomiest_hole_radius_A": 1.92, "roomiest_hole_radius_in_the_bulk_A": 1.79, "repeat_in_coincidence_cells": 1, "found_by": "A search of 692 trials on interatomic potentials, ranked by the learned PET-MAD, varied the grains' slide, the boundary's number of atoms and its repeat, at the crystal's composition. r²SCAN relaxed the lowest candidates, and this is the lowest of those that ended soundly, or the simplest that ties with it. Another form lies within 3% of its energy."}, "in_the_perfect_crystal": [{"form": "in place of Cu", "r²SCAN": {"site_without_the_guest": {"neighbours": "12 Cu at a mean 2.53 Å", "Voronoi_volume_A3": 11.4}, "guest_to_neighbours_A": {"Cu": [2.55, 2.55, 2.55, 2.56, 2.56, 2.56, 2.56, 2.56, 2.57, 2.57, 2.57, 2.57]}, "guest_Voronoi_volume_A3": 11.9, "largest_move_of_the_host_A": 0.04, "guest_Bader_charge_e": -0.75}}, {"form": "interstitial", "r²SCAN": {"nearest_site_of_the_clean_cell_A": 1.5, "guest_to_neighbours_A": {"Cu": [2.08, 2.12, 2.13, 2.14, 2.16, 2.23]}, "guest_Voronoi_volume_A3": 9.6, "largest_move_of_the_host_A": 0.58, "guest_Bader_charge_e": -0.8, "above_the_lowest_eV": 1.96}}], "at_the_boundary": [{"form": "in place of Cu, on the plane", "such_places_per_nm2": 3.07, "r²SCAN": {"site_without_the_guest": {"neighbours": "9 Cu at a mean 2.42 Å", "Voronoi_volume_A3": 11.4}, "guest_off_that_site_A": 0.35, "guest_to_neighbours_A": {"Cu": [2.24, 2.24, 2.3, 2.35, 2.4, 2.46, 2.47]}, "guest_Voronoi_volume_A3": 11.6, "largest_move_of_the_host_A": 0.18, "guest_Bader_charge_e": -0.79, "segregation_energy_eV": -1.09}}, {"form": "interstitial, 1.2 Å from the plane", "such_places_per_nm2": 6.14, "r²SCAN": {"nearest_site_of_the_clean_cell_A": 1.23, "guest_to_neighbours_A": {"Cu": [2.19, 2.25, 2.3, 2.31, 2.32, 2.44, 2.57, 2.68]}, "guest_Voronoi_volume_A3": 11.4, "largest_move_of_the_host_A": 1.0, "guest_Bader_charge_e": -0.77, "segregation_energy_eV": -0.79}}, {"form": "in place of Cu, 2.2 Å from the plane", "such_places_per_nm2": 6.14, "r²SCAN": {"site_without_the_guest": {"neighbours": "10 Cu at a mean 2.49 Å", "Voronoi_volume_A3": 11.7}, "guest_to_neighbours_A": {"Cu": [2.22, 2.32, 2.33, 2.42, 2.43, 2.44, 2.53, 2.57, 2.72]}, "guest_Voronoi_volume_A3": 11.7, "largest_move_of_the_host_A": 0.4, "guest_Bader_charge_e": -0.77, "segregation_energy_eV": -0.73}}, {"form": "in place of Cu, 1.2 Å from the plane", "such_places_per_nm2": 6.14, "r²SCAN": {"site_without_the_guest": {"neighbours": "11 Cu at a mean 2.50 Å", "Voronoi_volume_A3": 11.5}, "guest_off_that_site_A": 0.42, "guest_to_neighbours_A": {"Cu": [2.29, 2.3, 2.31, 2.39, 2.43, 2.48, 2.61, 2.83]}, "guest_Voronoi_volume_A3": 12.2, "largest_move_of_the_host_A": 0.48, "guest_Bader_charge_e": -0.77, "segregation_energy_eV": -0.61}}, {"form": "in place of Cu, 0.9 Å from the plane (the roomiest site)", "such_places_per_nm2": 3.07, "r²SCAN": {"site_without_the_guest": {"neighbours": "13 Cu at a mean 2.74 Å", "Voronoi_volume_A3": 13.7}, "guest_off_that_site_A": 0.96, "guest_to_neighbours_A": {"Cu": [2.35, 2.38, 2.38, 2.48, 2.49, 2.52, 2.58, 2.67, 2.68]}, "guest_Voronoi_volume_A3": 13.7, "largest_move_of_the_host_A": 0.14, "guest_Bader_charge_e": -0.74, "segregation_energy_eV": -0.52}}, {"form": "in place of Cu, 1.6 Å from the plane", "such_places_per_nm2": 6.14, "r²SCAN": {"site_without_the_guest": {"neighbours": "11 Cu at a mean 2.56 Å", "Voronoi_volume_A3": 12.3}, "guest_to_neighbours_A": {"Cu": [2.38, 2.42, 2.43, 2.46, 2.55, 2.55, 2.56, 2.58, 2.64]}, "guest_Voronoi_volume_A3": 13.0, "largest_move_of_the_host_A": 0.61, "guest_Bader_charge_e": -0.75, "segregation_energy_eV": -0.52}}, {"form": "in place of Cu, 3.5 Å from the plane (the tightest site)", "such_places_per_nm2": 6.14, "r²SCAN": {"site_without_the_guest": {"neighbours": "12 Cu at a mean 2.52 Å", "Voronoi_volume_A3": 11.3}, "guest_to_neighbours_A": {"Cu": [2.34, 2.35, 2.4, 2.46, 2.51, 2.52, 2.55, 2.58, 2.68, 2.8, 2.83, 2.91]}, "guest_Voronoi_volume_A3": 11.8, "largest_move_of_the_host_A": 0.38, "guest_Bader_charge_e": -0.76, "segregation_energy_eV": -0.14}}], "lowest_form": {"segregation_energy_eV": {"r²SCAN": -1.09, "PBEsol": -1.01, "RPBE": -0.93}, "agreement": "The methods agree on the sign. In r²SCAN, PBEsol and RPBE the boundary binds the guest. They span 0.16 eV, or 15% of the largest."}, "cohesion": {"method": "The cell is parted at the weakest cut that was found for the clean boundary (others may be as weak) by 13 Å of vacuum, with a dipole correction, and relaxed. The change in the work of separation is the guest's energy on the faces less that in its lowest form at the boundary (Rice and Wang's measure), so a positive one strengthens it and a negative one embrittles it. This is ideal brittle parting, with no plasticity, and it matters only as far as the guest gathers there. r²SCAN relaxed 3 of the potential's forms on the faces.", "lab_check": "This sort passed its lab check, of the sign of a guest's effect on cohesion in metals. Most of those measurements are loose, and the size of the change is unchecked.", "with_the_guest_in_its_lowest_form_on_or_just_under_either_face": {"form": "added, 0.8 Å beyond the outermost plane of a face", "r²SCAN": {"guest_to_neighbours_A": {"Cu": [2.23, 2.29, 2.33, 2.34]}, "largest_move_of_the_host_A": 0.17, "guest_Bader_charge_e": -0.74, "change_in_work_function_eV": 0.22, "segregation_energy_eV": -2.61}, "change_in_work_of_separation_eV_per_guest": {"r²SCAN": -1.52, "PBEsol": -1.35, "RPBE": -1.36}, "at_this_coverage": {"r²SCAN": {"J_m2": -0.25, "percent_of_the_clean_work": -8.9}}, "agreement": "The methods agree on the sign. In r²SCAN, PBEsol and RPBE it lowers the work of separation of the boundary. They span 0.17 eV, or 11% of the largest."}, "with_the_guest_left_where_that_cut_finds_it": {"form": "in place of Cu, in the outermost plane of a face", "r²SCAN": {"site_without_the_guest": {"neighbours": "6 Cu at a mean 2.46 Å"}, "guest_to_neighbours_A": {"Cu": [2.31, 2.35, 2.42, 2.44, 2.46, 2.62]}, "largest_move_of_the_host_A": 0.07, "guest_Bader_charge_e": -0.76, "change_in_work_function_eV": 0.07, "segregation_energy_eV": -2.57}, "change_in_work_of_separation_eV_per_guest": {"r²SCAN": -1.48, "PBEsol": -1.37, "RPBE": -1.26}, "at_this_coverage": {"r²SCAN": {"J_m2": -0.24, "percent_of_the_clean_work": -8.6}}, "agreement": "The methods agree on the sign. In r²SCAN, PBEsol and RPBE it lowers the work of this parting, which isn't the easiest. They span 0.22 eV, or 15% of the largest."}}, "structure": {"about": "The lowest form at the boundary, relaxed in r²SCAN, in Å, from the guest outwards. The boundary is normal to z.", "cell": [[8.258, 5.263, 0.0], [-2.064, 10.526, 0.0], [0.0, 0.0, 24.396]], "atoms": "S 0.00 0.00 0.00; Cu -0.47 0.49 2.14; Cu -0.46 0.49 -2.14; Cu 1.73 -1.51 0.00; Cu 2.08 1.09 -0.02; Cu -0.42 2.36 -0.01; Cu -0.45 -2.03 -1.31; Cu -0.46 -2.04 1.30; Cu -2.58 -0.54 -1.17; Cu -2.59 -0.55 1.17; Cu 1.63 -0.98 2.45; Cu 1.64 -0.97 -2.45; Cu -2.51 1.88 1.64; Cu -2.49 1.89 -1.65; Cu 1.66 1.45 3.08; Cu 1.66 1.46 -3.09; Cu -2.48 -2.89 -0.01; Cu 1.61 3.20 1.34; Cu 1.61 3.21 -1.34; Cu 3.72 -0.54 1.18; Cu 3.73 -0.53 -1.18; Cu -0.46 2.86 2.75; Cu -0.45 2.87 -2.75; Cu -0.43 -1.37 -3.80; Cu -0.44 -1.37 3.80; Cu 1.68 -3.41 1.58; Cu 1.69 -3.40 -1.59; Cu -0.15 -4.22 -0.03; Cu -2.51 0.08 -3.52; Cu -2.52 0.07 3.51; Cu -2.48 -2.36 -2.77; Cu -2.49 -2.37 2.76; Cu -4.30 1.02 -0.03; Cu -2.47 3.74 0.00; Cu 3.75 1.88 1.65; Cu 3.76 1.89 -1.66; Cu -0.42 1.07 4.52; Cu -0.41 1.08 -4.53; Cu 3.75 -2.88 -0.01; Cu -0.45 4.70 1.17; Cu -0.44 4.70 -1.17; Cu -0.38 -3.77 -3.05; Cu -0.39 -3.78 3.05; Cu 3.69 0.07 3.53; Cu 3.70 0.08 -3.53; Cu 1.63 -0.35 4.88; Cu 1.64 -0.35 -4.88; Cu 3.69 -2.39 2.75; Cu 3.70 -2.38 -2.75; Cu 3.68 3.73 0.00; Cu 1.63 -2.79 4.15; Cu 1.65 -2.79 -4.16; Cu -2.51 2.49 4.15; Cu -2.50 2.50 -4.15; Cu 1.70 5.22 0.01; Cu 1.60 3.87 3.81; Cu 1.61 3.88 -3.82; Cu -4.54 1.47 -3.09; Cu -4.55 1.46 3.09; Cu -2.47 -4.73 -2.21; Cu -2.49 -4.74 2.22; Cu -2.37 -5.32 0.01; Cu -2.50 -1.76 -5.22; Cu -2.50 -1.76 5.22; Cu 3.70 2.49 4.16; Cu 3.71 2.50 -4.16; Cu 3.63 4.32 2.42; Cu 3.64 4.32 -2.42; Cu 1.64 2.08 5.58; Cu 1.65 2.09 -5.58; Cu -0.45 3.49 5.21; Cu -0.44 3.50 -5.22; Cu -0.43 -0.76 6.26; Cu -0.43 -0.75 -6.26; Cu 1.62 5.77 2.22; Cu -0.46 5.32 3.51; Cu 1.64 5.77 -2.22; Cu -0.44 5.33 -3.52; Cu -0.41 -3.17 -5.57; Cu -0.42 -3.18 5.57; Cu -2.49 0.68 5.93; Cu -2.49 0.68 -5.94; Cu 3.69 -1.77 5.22; Cu 3.70 -1.76 -5.22; Cu -0.47 -6.19 -2.39; Cu -2.47 -4.17 -4.57; Cu -0.49 -6.20 2.39; Cu -2.48 -4.18 4.57; Cu -4.57 -0.34 -4.88; Cu -4.58 -0.35 4.88; Cu 3.70 0.68 5.94; Cu 3.71 0.68 -5.94; Cu 1.62 -2.17 6.63; Cu 1.63 -2.17 -6.63; Cu -0.42 1.68 6.97; Cu -0.42 1.68 -6.97; Cu -0.44 -5.60 -4.86; Cu -0.45 -5.60 4.86; Cu -4.55 2.09 -5.58; Cu -4.55 2.08 5.58; Cu 1.65 0.26 7.34; Cu 1.65 0.27 -7.34; Cu 1.63 -4.59 5.94; Cu 1.64 -4.59 -5.94; Cu -2.51 3.10 6.63; Cu -2.50 3.11 -6.63; Cu -2.52 -7.33 -1.33; Cu -2.53 -7.35 1.32; Cu 1.63 4.50 6.27; Cu 1.63 4.50 -6.27; Cu 1.64 6.34 4.57; Cu 1.65 6.34 -4.57; Cu -2.51 -6.63 -3.81; Cu -2.52 -6.64 3.80; Cu -2.50 -1.16 7.63; Cu -2.50 -1.16 -7.64; Cu 3.69 3.10 6.64; Cu 3.70 3.10 -6.64; Cu -2.48 -3.57 -6.99; Cu -2.48 -3.58 6.99; Cu -0.43 -2.57 8.06; Cu -0.43 -2.57 -8.06; Cu 3.69 -1.17 7.64; Cu 3.69 -1.17 -7.63; Cu -4.55 0.27 7.34; Cu -4.54 0.27 -7.34; Cu 1.64 2.69 8.07; Cu 1.64 2.69 -8.07; Cu -0.44 4.09 7.64; Cu -0.44 4.09 -7.64; Cu -0.41 -0.15 8.68; Cu -0.41 -0.15 -8.68; Cu -2.47 1.30 8.39; Cu -2.47 1.30 -8.39; Cu -0.42 -5.00 7.33; Cu -0.41 -4.99 -7.34; Cu -2.49 -6.02 -6.26; Cu -2.50 -6.02 6.26; Cu 3.72 1.30 8.40; Cu 3.72 1.30 -8.40; Cu 1.60 -1.55 9.13; Cu 1.60 -1.54 -9.13; Cu 1.66 -3.97 8.40; Cu 1.66 -3.96 -8.40; Cu -4.55 2.69 -8.06; Cu -4.56 2.69 8.06; Cu -0.42 2.29 9.44; Cu -0.41 2.30 -9.44; Cu 1.65 6.94 6.99; Cu 1.69 0.86 9.81; Cu 1.69 0.86 -9.81; Cu 1.65 6.95 -6.99; Cu -2.53 3.72 9.13; Cu -2.52 3.72 -9.13; Cu -2.48 -2.96 9.44; Cu -2.48 -2.96 -9.45; Cu 1.65 5.11 8.69; Cu 1.65 5.11 -8.69; Cu -2.49 -0.59 -9.99; Cu -2.49 -0.60 9.98; Cu 3.67 3.72 9.13; Cu 3.67 3.72 -9.13; Cu -2.47 -5.41 -8.69; Cu -2.48 -5.42 8.68; Cu 3.71 -2.97 9.44; Cu 3.72 -2.96 -9.45; Cu 3.70 -0.60 -9.99; Cu 3.70 -0.60 9.99; Cu -0.38 -4.40 9.80; Cu -0.38 -4.40 -9.81; Cu -0.47 -1.95 10.60; Cu -0.47 -1.95 -10.61; Cu -4.50 0.86 -9.81; Cu -4.50 0.86 9.81; Cu -0.43 4.66 9.99; Cu -0.43 4.66 -9.99; Cu -0.41 0.46 11.03; Cu -0.41 0.46 -11.03; Cu 1.59 3.31 10.60; Cu 1.59 3.31 -10.61; Cu -2.47 1.99 10.88; Cu -2.47 1.99 -10.88; Cu 1.66 -3.27 10.88; Cu 1.66 -3.27 -10.88; Cu 3.73 1.99 10.88; Cu 3.73 1.99 -10.88; Cu -2.48 -4.80 11.03; Cu -2.48 -4.80 -11.03; Cu 1.37 -1.10 12.20; Cu 1.63 1.42 12.20; Cu -2.57 -0.03 12.20; Cu -0.46 2.80 12.20; Cu 1.65 5.73 11.03; Cu 1.65 5.73 -11.03; Cu -2.52 -2.46 12.20; Cu 3.62 -0.03 12.20; Cu -0.44 -3.84 12.20; Cu 3.67 -2.46 12.20; Cu -2.54 -7.22 10.60; Cu -2.54 -7.22 -10.61; Cu -4.57 1.42 12.20; Cu -2.76 4.16 12.20; Cu -0.51 5.23 12.20; Cu 3.43 4.16 12.20"}, "run_times": ["relaxations with the learned potential PET-MAD, which propose the guest's sites, 3 runs (108 to 204 atoms): 130 to 423 s each on 16 vCPUs (AMD EPYC).", "r²SCAN relaxation, 4 runs (108 to 109 atoms): 79 to 245 s each on 8 vCPUs (AMD EPYC).", "r²SCAN single point, with a search for lower electronic states, in the DFT code (108 atoms): 354 s on 16 vCPUs (AMD EPYC).", "r²SCAN single point, with a search for lower electronic states, in the DFT code, 12 runs (108 to 205 atoms): 29 to 77 s each on one H200.", "PBEsol stresses of the perfect crystal, for its lattice, in the DFT code (1 atoms): 4 s on 16 vCPUs (AMD EPYC).", "PBEsol single point, with a search for lower electronic states, in the DFT code, 2 runs (108 atoms): 319 to 324 s each on 8 vCPUs (AMD EPYC).", "RPBE stresses of the perfect crystal, for its lattice, in the DFT code (1 atoms): 5 s on 16 vCPUs (AMD EPYC).", "RPBE single point, with a search for lower electronic states, in the DFT code, 2 runs (108 atoms): 350 to 466 s each on 8 vCPUs (AMD EPYC).", "r²SCAN relaxation, 14 runs (204 to 205 atoms): 140 to 615 s each on 16 vCPUs (AMD EPYC, Intel Xeon).", "r²SCAN single point, with a search for lower electronic states, in the DFT code (204 atoms): 604 s on 32 vCPUs (AMD EPYC).", "PBEsol single point, with a search for lower electronic states, in the DFT code, 5 runs (204 to 205 atoms): 26 to 35 s each on one H200.", "RPBE single point, with a search for lower electronic states, in the DFT code, 5 runs (204 to 205 atoms): 28 to 37 s each on one H200.", "r²SCAN relaxation, 4 runs (204 to 205 atoms): 13 to 14 s each on one H200."]}